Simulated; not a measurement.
{"material": "Pmc2₁ InGaN₂(100) [wurtzite (11-20)] on P4₂/nmc Zn₃P₂(001)", "family": "junctions of semiconductors and insulators", "design": {"substrate": "Zn3P2", "film": "InGaN2", "fit": 1}, "method": "One abrupt interface between two stoichiometric slabs in vacuum, at 0 K, with the film strained to the substrate. Indices are on the axes of each space group's standard setting. Each crystal was relaxed beforehand in r²SCAN+rVV10 in VASP. The learned potential PET-MAD ranked its faces and endings, and with D3 chose the arrangement, and but for magnetic metals and some other magnets set the film's thinning and inner displacements and each slab's far face, which DFT holds as they are. r²SCAN+rVV10 in our DFT code (PAW, 480 eV, dipole correction) relaxed up to 6 Å on each side of the interface, and the same atoms of each slab alone, for up to three pairs of endings. The values are those of the pair with the highest work of separation less the cost of its two cuts, which is the potential's less what the bare slabs gain in DFT. Band edges are those of the unstrained bulk crystals in HSE06, plus any spin–orbit shift from r²SCAN in VASP, lined up by the atoms' potentials in each slab's middle, and followed to the interface along any field there.", "check_against_measurements": {"summary": "The valence offsets were compared with published measurements on 103 pairs, whatever face was measured, and the conduction offsets on 40, many of them derived from measured gaps. They were 0.91 and 0.93 eV off (root mean square). Half of the valence offsets were within 0.38 eV, but 19 missed by over 1 eV, and the worst by 3.9 eV. Sorted afterwards, those with a face that is said to be made neutral by a partly filled plane, or with a warning of a field, did no better than predicting no change, and those with a gap of over 6 eV were about 1.2 eV off. The work and the dipole are unchecked. About a fifth of the library was added after this comparison: most of its magnets, ordered alloys and semimetals, every crystal of over 24 atoms, and those with Pr, Nd or a noble gas.", "properties": {"valence offset": {"bar": "missed, with a mean error in a change of 0.92 eV, against a bar of 0.35 and 1.76 for predicting no change", "least_change_taken_as_resolved": "0.95 eV"}, "conduction offset": {"bar": "missed, with a mean error in a change of 0.70 eV, against a bar of 0.35 and 1.42 for predicting no change", "least_change_taken_as_resolved": "0.95 eV"}}}, "warnings": ["Under this face, InGaN₂'s ordered cell has planes with unlike shares of In and Ga, where a random alloy's are alike. So its bare levels and the values belong to this ordering and ending, and needn't be the alloy's.", "Only those faces of Zn₃P₂ that have small cells were tried, so it may have one of lower energy.", "InGaN₂ is a small ordered cell, which stands for a crystal whose mixed atoms are usually disordered. Its gap and band edges may differ from a random one's by a few tenths of an eV.", "Nothing tests how far the two crystals would react in time, or whether this interface could be grown. Other faces, endings or oxygen contents can give very different values."], "caution": "Some of these results are doubtful; see the notes after them.", "substrate": {"formula": "Zn3P2", "space_group": "P4_2/nmc", "lattice_lengths_A": [7.996, 7.996, 11.306], "face": "(001)", "cells_in_the_ending": 1, "outer_planes_before_relaxing": "P₂, Zn₂ at 1.2 Å, Zn₄ at 1.6 Å, P₄ at 2.9 Å (the cut goes through a plane of P₄, and leaves it partly filled, with P₂)", "on_the_relaxed_bare_face": "each element's outermost atom lies at a depth of 0.0 Å for P and 0.2 Å for Zn", "hse06_gap_eV": 1.17, "r2scan_rvv10_gap_without_spin_orbit_coupling_eV": 0.67, "spin_orbit_coupling_included": true, "bare_ionisation_energy_eV": 4.65, "bare_electron_affinity_eV": 3.48}, "film": {"formula": "InGaN2", "space_group": "Pmc2_1", "lattice_lengths_A": [3.341, 5.848, 5.45], "face": "(100)", "cells_in_the_ending": 1, "outer_planes_before_relaxing": "In₂N₂, Ga₂N₂ at 1.7 Å", "on_the_relaxed_bare_face": "each element's outermost atom lies at a depth of 0.0 Å for N, 0.1 Å for In and 1.6 Å for Ga", "note": "The lattice lengths are the unstrained crystal's, and the bare levels the strained film's.", "hse06_gap_eV": 1.59, "r2scan_rvv10_gap_without_spin_orbit_coupling_eV": 0.82, "spin_orbit_coupling_included": true, "bare_ionisation_energy_eV": 5.58, "bare_electron_affinity_eV": 3.99}, "fit": "2 cells of InGaN₂(100) on 1 of Zn₃P₂(001), with [011] along [100], in 63.9 Å² and 192 atoms; the film is strained by +3.8% and −3.3% in the plane and +0.4% along its normal", "values": {"valence_offset_eV": -0.99, "conduction_offset_eV": -0.57, "work_of_separation_J_per_m2": 1.37, "shortest_distance_across_A": 1.73, "interface_dipole_eV": -0.06, "alignment": "staggered (type II), with the lower conduction edge in InGaN₂ and the higher valence edge in Zn₃P₂"}, "standard_errors": {}, "definitions": {"valence_offset_eV": "The film's valence edge less the substrate's.", "conduction_offset_eV": "The film's conduction edge less the substrate's.", "work_of_separation_J_per_m2": "The energy to part the interface into two relaxed slabs, with the film still strained.", "shortest_distance_across_A": "The shortest distance between an atom of the substrate and one of the film.", "interface_dipole_eV": "How far joining raises the film's levels against the substrate's, from where a common vacuum level puts them."}, "search": ["the learned potential PET-MAD, with D3's dispersion, relaxed 32 placings of 4 pairs of endings, and has a work of separation of 1.38 J/m² for this one", "Zn₃P₂ ends, before relaxing and in one cell of its face, in P₂, Zn₂ at 1.2 Å, Zn₄ at 1.6 Å, P₄ at 2.9 Å (the cut goes through a plane of P₄, and leaves it partly filled, with P₂)", "InGaN₂ ends, before relaxing and in one cell of its face, in In₂N₂, Ga₂N₂ at 1.7 Å", "InGaN₂'s indices are on its ordered cell's axes, and its (100) is the (11-20) face of its parent wurtzite"], "other_endings": ["in the same DFT with Zn₃P₂ ending in Zn₂, P₂ at 1.2 Å, Zn₄ at 2.7 Å (the cut goes through a plane of P₄, and leaves it partly filled, with P₂), which ranks 0.14 J/m² behind: valence offset −1.54 eV, conduction offset −1.12 eV, dipole +0.79 eV and work of separation 1.26 J/m², with a bare ionisation energy of 3.25 eV for Zn₃P₂ and N–Zn nearest across (its joined cell's furthest atom, of Zn, moved 1.02 Å; less sure, for charge in r²SCAN's own bands)", "in the same DFT with Zn₃P₂ ending in Zn₂, P₂ at 1.2 Å, Zn₄ at 2.7 Å (the cut goes through a plane of P₄, and leaves it partly filled, with P₂) and InGaN₂ ending in Ga₂N₂, In₂N₂ at 1.7 Å, which ranks 0.30 J/m² behind: valence offset −1.63 eV, conduction offset −1.21 eV, dipole +1.81 eV and work of separation 1.10 J/m², with a bare ionisation energy of 3.25 eV for Zn₃P₂, a bare ionisation energy of 6.69 eV for InGaN₂ and N–Zn nearest across (its joined cell's furthest atom, of Zn, moved 1.52 Å; less sure, for charge in r²SCAN's own bands and a rearranged joined cell)"], "bonding": "shortest distance across 1.73 Å (N–P, the film's atom first); contacts within 1.17 times their covalent radii and 0.7 Å of both atoms' shortest: N–P 3.1 per nm² at 1.73–1.75 Å, N–Zn 3.1 per nm² at 1.97–2.03 Å, In–Zn 4.7 per nm² at 2.69–2.79 Å", "structure": {"cell_A": [[7.996, 0.0, 0.0], [0.0, 7.996, 0.0], [0.0, 0.0, 60.48]], "symbols": "P P Zn Zn Zn Zn Zn Zn P P P P Zn Zn Zn Zn Zn Zn P P P P Zn Zn Zn Zn Zn Zn P P P P Zn Zn Zn Zn Zn Zn P P P P Zn Zn Zn Zn Zn Zn P P P P Zn Zn Zn Zn Zn Zn P P P P Zn Zn Zn Zn Zn Zn P P P P Zn Zn Zn Zn Zn Zn P P Ga Ga N N In In N N Ga Ga N N In In N N Ga Ga N N In In N N Ga Ga N N In In N N Ga Ga N N In In N N Ga Ga N N In In N N Ga Ga N N In In N N Ga Ga N N In In N N Ga Ga N N In In N N Ga Ga N N In In N N Ga Ga N N In In N N Ga Ga N N In In N N Ga Ga N N In In N N Ga Ga N N In In N N", "substrate_atoms": 80, "positions_from_the_learned_potential_A": [[7.99, 0.0, 7.42], [7.99, 4.0, 7.55], [7.98, 6.02, 8.55], [7.96, 1.98, 8.55], [1.62, 0.01, 9.19], [6.36, 0.0, 9.2], [6.42, 4.0, 9.4], [1.56, 4.0, 9.4], [5.98, 1.95, 10.45], [2.01, 1.95, 10.45], [2.01, 6.05, 10.44], [5.98, 6.04, 10.45], [3.99, 5.74, 11.67], [3.99, 2.25, 11.68], [0.0, 2.23, 11.75], [0.0, 5.76, 11.75], [6.02, 7.99, 12.12], [1.98, 7.99, 12.11], [4.0, 0.0, 13.22], [4.0, 4.0, 13.23], [0.0, 0.0, 13.31], [0.0, 4.0, 13.32], [5.97, 4.0, 14.44], [2.02, 4.0, 14.44], [4.0, 1.74, 14.79], [4.0, 6.26, 14.79], [0.0, 6.26, 14.89], [0.0, 1.74, 14.89], [5.97, 2.03, 16.09], [2.03, 2.03, 16.09], [2.03, 5.97, 16.09], [5.97, 5.97, 16.09], [6.26, 0.0, 17.3], [1.74, 0.0, 17.3], [1.74, 4.0, 17.4], [6.26, 4.0, 17.4], [4.0, 5.97, 17.75], [4.0, 2.02, 17.75], [4.0, 0.0, 18.87], [0.0, 0.0, 18.88], [4.0, 4.0, 18.96], [0.0, 4.0, 18.97], [0.0, 6.02, 20.09], [0.0, 1.97, 20.09], [2.26, 0.0, 20.44], [5.74, 0.0, 20.44], [5.74, 4.0, 20.54], [2.26, 4.0, 20.54], [6.03, 1.97, 21.75], [1.97, 1.97, 21.75], [1.97, 6.03, 21.75], [6.03, 6.03, 21.75], [4.0, 5.74, 22.95], [4.0, 2.26, 22.95], [0.0, 2.26, 23.06], [0.0, 5.74, 23.06], [6.02, 0.0, 23.4], [1.97, 0.0, 23.4], [4.0, 0.0, 24.52], [3.91, 4.02, 24.62], [0.02, 0.11, 24.61], [0.08, 4.03, 24.6], [6.03, 4.42, 25.56], [1.98, 4.23, 26.03], [4.47, 1.95, 25.62], [3.96, 6.46, 26.28], [7.99, 6.88, 26.56], [0.06, 2.05, 26.08], [6.0, 1.83, 27.28], [1.53, 2.55, 27.99], [1.94, 6.11, 27.52], [6.02, 5.92, 27.42], [6.49, 7.95, 28.76], [0.48, 1.13, 29.63], [1.26, 4.56, 29.37], [5.99, 3.79, 28.5], [3.78, 6.36, 28.95], [3.74, 1.93, 28.28], [4.48, 0.44, 29.92], [4.31, 4.41, 30.06], [4.06, 5.13, 52.75], [5.08, 0.11, 52.75], [2.88, 3.75, 53.06], [3.7, 6.92, 53.06], [6.97, 6.37, 51.42], [2.32, 7.02, 51.42], [5.34, 4.89, 51.32], [0.85, 5.38, 51.32], [4.27, 5.04, 49.65], [5.0, 0.32, 49.64], [2.84, 3.68, 49.69], [3.64, 6.88, 49.69], [6.92, 6.37, 48.0], [2.34, 6.97, 48.0], [5.32, 4.86, 48.0], [0.82, 5.37, 48.0], [4.29, 5.03, 46.33], [5.0, 0.34, 46.32], [2.83, 3.7, 46.33], [3.66, 6.87, 46.32], [6.92, 6.37, 44.65], [2.34, 6.97, 44.65], [5.32, 4.86, 44.65], [0.82, 5.37, 44.65], [4.29, 5.03, 42.97], [5.0, 0.34, 42.97], [2.83, 3.7, 42.97], [3.66, 6.87, 42.97], [6.92, 6.37, 41.29], [2.34, 6.97, 41.29], [5.32, 4.86, 41.29], [0.82, 5.37, 41.29], [4.29, 5.03, 39.62], [5.0, 0.34, 39.62], [2.83, 3.7, 39.62], [3.66, 6.87, 39.62], [6.92, 6.37, 37.94], [2.34, 6.97, 37.94], [5.32, 4.86, 37.94], [0.82, 5.37, 37.94], [4.29, 5.03, 36.26], [5.0, 0.34, 36.26], [2.83, 3.7, 36.26], [3.66, 6.87, 36.26], [6.94, 6.38, 34.57], [2.33, 6.97, 34.6], [5.36, 4.87, 34.63], [0.82, 5.38, 34.57], [4.3, 5.04, 33.02], [5.03, 0.28, 33.0], [2.82, 3.75, 32.98], [3.67, 6.86, 32.93], [6.96, 6.46, 31.02], [2.37, 7.02, 31.24], [5.36, 4.79, 31.38], [0.88, 5.39, 31.15], [0.07, 1.13, 52.75], [1.08, 4.11, 52.75], [6.87, 7.75, 53.06], [7.7, 2.92, 53.06], [2.97, 2.37, 51.42], [6.32, 3.02, 51.42], [1.34, 0.89, 51.32], [4.84, 1.39, 51.32], [0.27, 1.05, 49.65], [1.0, 4.32, 49.64], [6.84, 7.68, 49.69], [7.64, 2.88, 49.69], [2.93, 2.37, 48.0], [6.33, 2.98, 48.0], [1.32, 0.87, 48.0], [4.82, 1.37, 48.0], [0.29, 1.03, 46.33], [1.0, 4.34, 46.32], [6.83, 7.7, 46.33], [7.66, 2.88, 46.32], [2.93, 2.37, 44.65], [6.33, 2.98, 44.65], [1.32, 0.87, 44.65], [4.82, 1.37, 44.65], [0.29, 1.03, 42.97], [1.0, 4.34, 42.97], [6.83, 7.7, 42.97], [7.66, 2.88, 42.97], [2.93, 2.37, 41.29], [6.33, 2.98, 41.29], [1.32, 0.87, 41.29], [4.82, 1.37, 41.29], [0.29, 1.03, 39.62], [1.0, 4.34, 39.62], [6.83, 7.7, 39.62], [7.66, 2.88, 39.62], [2.93, 2.37, 37.94], [6.33, 2.98, 37.94], [1.32, 0.87, 37.94], [4.82, 1.37, 37.94], [0.29, 1.03, 36.26], [1.0, 4.34, 36.26], [6.83, 7.7, 36.26], [7.66, 2.88, 36.26], [2.93, 2.36, 34.6], [6.35, 2.98, 34.56], [1.33, 0.87, 34.6], [4.84, 1.38, 34.59], [0.31, 1.05, 32.94], [0.99, 4.37, 32.89], [6.87, 7.67, 32.83], [7.66, 2.89, 32.87], [2.94, 2.51, 31.27], [6.58, 2.88, 30.99], [1.44, 0.96, 31.34], [4.79, 1.31, 31.36]], "relaxed_positions_A": [[7.99, 0.0, 7.42], [7.99, 4.0, 7.55], [7.98, 6.02, 8.55], [7.96, 1.98, 8.55], [1.62, 0.01, 9.19], [6.36, 0.0, 9.2], [6.42, 4.0, 9.4], [1.56, 4.0, 9.4], [5.98, 1.95, 10.45], [2.01, 1.95, 10.45], [2.01, 6.05, 10.44], [5.98, 6.04, 10.45], [3.99, 5.74, 11.67], [3.99, 2.25, 11.68], [0.0, 2.23, 11.75], [0.0, 5.76, 11.75], [6.02, 7.99, 12.12], [1.98, 7.99, 12.11], [4.0, 0.0, 13.22], [4.0, 4.0, 13.23], [0.0, 0.0, 13.31], [0.0, 4.0, 13.32], [5.97, 4.0, 14.44], [2.02, 4.0, 14.44], [4.0, 1.74, 14.79], [4.0, 6.26, 14.79], [0.0, 6.26, 14.89], [0.0, 1.74, 14.89], [5.97, 2.03, 16.09], [2.03, 2.03, 16.09], [2.03, 5.97, 16.09], [5.97, 5.97, 16.09], [6.26, 0.0, 17.3], [1.74, 0.0, 17.3], [1.74, 4.0, 17.4], [6.26, 4.0, 17.4], [4.0, 5.97, 17.75], [4.0, 2.02, 17.75], [4.0, 0.0, 18.87], [0.0, 0.0, 18.88], [4.0, 4.0, 18.96], [0.0, 4.0, 18.97], [0.0, 6.02, 20.09], [0.0, 1.97, 20.09], [2.26, 0.0, 20.44], [5.74, 0.0, 20.44], [5.74, 4.0, 20.54], [2.26, 4.0, 20.54], [6.03, 1.97, 21.75], [1.97, 1.97, 21.75], [1.97, 6.03, 21.75], [6.03, 6.03, 21.75], [4.0, 5.74, 22.95], [4.0, 2.26, 22.95], [0.0, 2.26, 23.06], [0.0, 5.74, 23.06], [6.02, 0.0, 23.4], [1.97, 0.0, 23.4], [4.0, 0.0, 24.52], [3.91, 4.02, 24.62], [0.02, 0.12, 24.61], [0.09, 4.03, 24.6], [6.03, 4.4, 25.54], [1.97, 4.28, 26.02], [4.42, 1.94, 25.66], [3.98, 6.48, 26.3], [8.0, 6.9, 26.56], [0.09, 2.06, 26.11], [6.01, 1.82, 27.28], [1.52, 2.53, 28.02], [1.93, 6.14, 27.55], [6.05, 5.9, 27.42], [6.41, 7.93, 28.76], [0.48, 1.06, 29.64], [1.23, 4.56, 29.37], [6.02, 3.77, 28.53], [3.83, 6.34, 28.94], [3.75, 2.03, 28.32], [4.42, 0.49, 29.95], [4.3, 4.41, 30.08], [4.06, 5.14, 52.77], [5.08, 0.12, 52.77], [2.87, 3.76, 53.08], [3.7, 6.93, 53.08], [6.97, 6.37, 51.44], [2.32, 7.02, 51.44], [5.33, 4.9, 51.34], [0.84, 5.39, 51.34], [4.27, 5.05, 49.66], [5.0, 0.33, 49.66], [2.84, 3.69, 49.71], [3.64, 6.89, 49.71], [6.92, 6.38, 48.02], [2.33, 6.98, 48.02], [5.32, 4.87, 48.02], [0.82, 5.38, 48.02], [4.29, 5.04, 46.34], [5.0, 0.35, 46.34], [2.83, 3.71, 46.34], [3.66, 6.88, 46.34], [6.92, 6.38, 44.66], [2.33, 6.98, 44.66], [5.32, 4.87, 44.66], [0.82, 5.38, 44.66], [4.29, 5.04, 42.99], [5.0, 0.35, 42.99], [2.83, 3.71, 42.99], [3.66, 6.88, 42.99], [6.92, 6.38, 41.31], [2.33, 6.98, 41.31], [5.32, 4.87, 41.31], [0.82, 5.38, 41.31], [4.29, 5.04, 39.63], [5.0, 0.35, 39.63], [2.83, 3.71, 39.63], [3.66, 6.88, 39.63], [6.92, 6.38, 37.96], [2.33, 6.98, 37.96], [5.32, 4.87, 37.96], [0.82, 5.38, 37.95], [4.29, 5.04, 36.28], [5.0, 0.35, 36.28], [2.83, 3.71, 36.28], [3.66, 6.88, 36.28], [6.94, 6.39, 34.58], [2.33, 6.97, 34.61], [5.36, 4.88, 34.65], [0.83, 5.39, 34.6], [4.31, 5.05, 33.03], [5.03, 0.3, 33.01], [2.83, 3.76, 33.01], [3.67, 6.88, 32.94], [6.98, 6.48, 31.03], [2.39, 7.04, 31.22], [5.39, 4.81, 31.4], [0.9, 5.41, 31.18], [0.06, 1.14, 52.77], [1.08, 4.12, 52.77], [6.87, 7.75, 53.08], [7.7, 2.93, 53.08], [2.97, 2.38, 51.44], [6.32, 3.02, 51.44], [1.34, 0.9, 51.34], [4.84, 1.39, 51.34], [0.27, 1.05, 49.66], [1.0, 4.33, 49.66], [6.84, 7.69, 49.71], [7.63, 2.89, 49.71], [2.92, 2.38, 48.02], [6.33, 2.98, 48.02], [1.32, 0.87, 48.02], [4.82, 1.38, 48.02], [0.29, 1.04, 46.34], [1.0, 4.35, 46.34], [6.83, 7.7, 46.34], [7.66, 2.88, 46.34], [2.92, 2.38, 44.66], [6.33, 2.98, 44.66], [1.32, 0.87, 44.66], [4.82, 1.38, 44.66], [0.29, 1.04, 42.99], [1.0, 4.35, 42.99], [6.83, 7.7, 42.99], [7.66, 2.88, 42.99], [2.92, 2.38, 41.31], [6.33, 2.98, 41.31], [1.32, 0.87, 41.31], [4.82, 1.38, 41.31], [0.29, 1.04, 39.63], [1.0, 4.35, 39.63], [6.83, 7.7, 39.63], [7.66, 2.88, 39.63], [2.92, 2.38, 37.96], [6.33, 2.98, 37.96], [1.32, 0.87, 37.96], [4.82, 1.38, 37.95], [0.29, 1.04, 36.28], [1.0, 4.35, 36.28], [6.83, 7.7, 36.28], [7.66, 2.88, 36.28], [2.92, 2.37, 34.62], [6.35, 2.98, 34.57], [1.33, 0.87, 34.63], [4.84, 1.39, 34.62], [0.32, 1.06, 32.96], [1.0, 4.38, 32.91], [6.88, 7.67, 32.85], [7.67, 2.9, 32.89], [2.93, 2.53, 31.27], [6.62, 2.91, 31.01], [1.44, 0.98, 31.37], [4.81, 1.36, 31.39]], "largest_force_eV_per_A": 0.041}, "notes_on_the_results": {"warnings": ["Zn₃P₂'s bare levels, and so the dipole, are those of its partly filled plane, and may be far from a real surface's. So may the line-up, where the crystals hardly bond.", "The joined cell has rearranged, moving an atom of Zn in Zn₃P₂ by 1.9 Å, and another search could end elsewhere.", "The crystals have begun to react or mix, and the values include that. These atoms have lost at least half of their shortest bonds to their own crystal, and are bonded to the other: 1 Zn of Zn₃P₂ (from P to N).", "Alone, the slab of Zn₃P₂ has rearranged, moving an atom of Zn by 1.4 Å. Its bare levels are that slab's, and the work is measured against it."]}, "run_times": ["structure search with the learned potential PET-MAD and D3 (192 atoms): 599 s on 16 vCPUs (AMD EPYC).", "r²SCAN+rVV10 potentials and edges of a bulk crystal in our DFT code, 2 runs (8 to 40 atoms): 4 to 21 s each on 16 vCPUs (AMD EPYC).", "HSE06 band edges of a bulk crystal in our DFT code (40 atoms): 12 s on 60 vCPUs (AMD EPYC).", "HSE06 band edges of a bulk crystal in our DFT code (8 atoms): 22 s on 16 vCPUs (AMD EPYC).", "r²SCAN+rVV10 relaxation of a slab in our DFT code, 7 runs (80 to 192 atoms): 44 to 415 s each on 16 vCPUs (AMD EPYC, Intel Xeon).", "r²SCAN+rVV10 single point of a slab in our DFT code, 3 runs (192 atoms): 282 to 315 s each on 60 vCPUs (Intel Xeon).", "r²SCAN+rVV10 single point of a slab in our DFT code, 4 runs (80 to 112 atoms): 61 to 104 s each on 16 vCPUs (AMD EPYC, Intel Xeon)."]}